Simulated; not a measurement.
{"material": "Cmc2₁ MoP₂(010) on Pmc2₁ AlInN₂(100) [wurtzite (11-20)]", "family": "metals on semiconductors and insulators", "design": {"substrate": "AlInN2", "film": "MoP2", "fit": 1}, "method": "One abrupt interface between two stoichiometric slabs in vacuum, at 0 K, with the film strained to the substrate. Indices are on the axes of each space group's standard setting. Each crystal was relaxed beforehand in r²SCAN+rVV10 in VASP. The learned potential PET-MAD ranked its faces and endings, and with D3 chose the arrangement, and but for magnetic metals and some other magnets set the film's thinning and inner displacements and each slab's far face, which DFT holds as they are. r²SCAN+rVV10 in our DFT code (PAW, 480 eV, dipole correction) relaxed up to 6 Å on each side of the interface, and the same atoms of each slab alone, for up to three pairs of endings. The values are those of the pair with the highest work of separation less the cost of its two cuts, which is the potential's less what the bare slabs gain in DFT. Band edges are those of the unstrained bulk crystals in HSE06, plus any spin–orbit shift from r²SCAN in VASP, lined up by the atoms' potentials in each slab's middle, and followed to the interface along any field there.", "check_against_measurements": {"summary": "The barriers were compared with published measurements on 249 pairs, whatever face was measured and with a pair's two barriers related by its measured gap, and were 0.45 eV off for electrons and 0.53 for holes (root mean square), with the largest misses on wide gaps. Their differences between two substrates under one metal beat predicting none, though for electrons only narrowly without the gaps of over 5 eV, but those between two metals on one substrate didn't: they were 0.44 eV off against 0.38, though 70% of those measured at 0.2 eV or more had the right sign. The works were compared with those of 62 pairs, mostly from liquid drops on ceramics or glass and then raised by 28% (the median by which the solid metals' calculated surface energies exceed their liquids' measured surface tensions), and were 0.76 J/m² too high on average, most of all on nitrides, SiC and diamond, and their differences were worse than predicting none (1.04 against 0.54 J/m²). The dipole is unchecked. Where two metals' barriers were calculated to differ by 0.65 eV or more, the measured difference was typically a third of that, so a ranking of metals is the calculation's, and may not hold in real contacts. The 25 electron barriers that were calculated at 0.6 eV or less, with 1.5 eV or more for holes, were 0.5 eV too low on average. About a fifth of the library was added after this comparison: most of its magnets, ordered alloys and semimetals, every crystal of over 24 atoms, and those with Pr, Nd or a noble gas. Eleven electron barriers with those metals, seven of them Cr's, were then 0.77 eV off, or 0.43 without Cr on BN, which was 2.2 eV too low. Three more were stopped unfinished.", "properties": {"electron barrier": {"bar": "missed, with an error in a change of substrate of 0.63 eV, against a bar of 0.40 and 1.31 for predicting no change", "least_change_taken_as_resolved": "0.65 eV"}, "hole barrier": {"bar": "missed, with an error in a change of substrate of 0.80 eV, against a bar of 0.40 and 1.71 for predicting no change", "least_change_taken_as_resolved": "0.8 eV"}}, "failed": {"a barrier's change between two metals on one substrate": "an error of 0.44 eV, against a bar of 0.40 and 0.38 for predicting no change", "work of separation": "an error in a change of 1.04 J/m², against a bar of 0.45 and 0.54 for predicting no change"}}, "known_limit": "Against measurements of liquid metals on crystals with a gap, this method's works of separation did worse than predicting no change. They are those of ideal, clean faces, and can be many times the measured ones, above all on diamond, SiC and nitrides.", "warnings": ["Under this face, AlInN₂'s ordered cell has planes with unlike shares of In and Al, where a random alloy's are alike. So its bare levels and the values belong to this ordering and ending, and needn't be the alloy's.", "AlInN₂ is a small ordered cell, which stands for a crystal whose mixed atoms are usually disordered. Its gap and band edges may differ from a random one's by a few tenths of an eV.", "Nothing tests how far the two crystals would react in time, or whether this interface could be grown. Other faces, endings or oxygen contents can give very different values."], "caution": "Some of these results are doubtful; see the notes after them.", "substrate": {"formula": "AlInN2", "space_group": "Pmc2_1", "lattice_lengths_A": [3.288, 5.762, 5.368], "face": "(100)", "cells_in_the_ending": 1, "outer_planes_before_relaxing": "In₂N₂, Al₂N₂ at 1.6 Å", "on_the_relaxed_bare_face": "each element's outermost atom lies at a depth of 0.0 Å for N, 0.0 Å for In and 1.6 Å for Al", "hse06_gap_eV": 2.51, "r2scan_rvv10_gap_without_spin_orbit_coupling_eV": 1.75, "spin_orbit_coupling_included": true, "bare_ionisation_energy_eV": 5.72, "bare_electron_affinity_eV": 3.2}, "film": {"formula": "MoP2", "space_group": "Cmc2_1", "lattice_lengths_A": [3.156, 11.183, 4.99], "face": "(010)", "cells_in_the_ending": 1, "outer_planes_before_relaxing": "P, MoP at 1.3 Å", "on_the_relaxed_bare_face": "each element's outermost atom lies at a depth of 0.0 Å for P and 1.3 Å for Mo", "note": "The lattice lengths are the unstrained crystal's, and the bare levels the strained film's.", "bare_work_function_eV": 4.97}, "fit": "4 cells of MoP₂(010) on 2 of AlInN₂(100), with [10-1] along [010], in 61.9 Å² and 168 atoms; the film is strained by +3.3% and −5.0% in the plane and +0.8% along its normal", "values": {"electron_barrier_eV": 0.68, "hole_barrier_eV": 1.83, "work_of_separation_J_per_m2": 1.87, "shortest_distance_across_A": 1.61, "interface_dipole_eV": 1.09}, "standard_errors": {"work_of_separation_J_per_m2": 0.01, "electron_barrier_eV": 0.32, "hole_barrier_eV": 0.32, "interface_dipole_eV": 0.22, "shortest_distance_across_A": 0.04}, "definitions": {"electron_barrier_eV": "The substrate's conduction edge less the Fermi level.", "hole_barrier_eV": "The Fermi level less the substrate's valence edge.", "work_of_separation_J_per_m2": "The energy to part the interface into two relaxed slabs, with the film still strained.", "shortest_distance_across_A": "The shortest distance between an atom of the substrate and one of the film.", "interface_dipole_eV": "How far joining raises the film's levels against the substrate's, from where a common vacuum level puts them.", "standard_errors": "Rough allowances for tied endings, a field in a slab, charge in r²SCAN's bands or a semimetal's gap on the k-mesh. They aren't statistical, and leave out the method's own error."}, "search": ["the learned potential PET-MAD, with D3's dispersion, relaxed 32 placings of 2 pairs of endings, and has a work of separation of 1.95 J/m² for this one", "AlInN₂ ends, before relaxing and in one cell of its face, in In₂N₂, Al₂N₂ at 1.6 Å", "MoP₂ ends, before relaxing and in one cell of its face, in P, MoP at 1.3 Å", "AlInN₂'s indices are on its ordered cell's axes, and its (100) is the (11-20) face of its parent wurtzite"], "other_endings": ["in the same DFT with AlInN₂ ending in Al₂N₂, In₂N₂ at 1.6 Å, which ranks 0.03 J/m² behind: electron barrier 0.04 eV, hole barrier 2.47 eV, dipole +0.65 eV and work of separation 1.84 J/m², with a bare ionisation energy of 6.79 eV for AlInN₂ and P–N nearest across (its joined cell's furthest atom, of Al, moved 0.35 Å; less sure, for charge in r²SCAN's own bands)", "another pair of endings ties with the first, in this ranking or in the potential's alone, so its values could have come first"], "bonding": "shortest distance across 1.61 Å (P–N, the film's atom first); contacts within 1.17 times their covalent radii and 0.7 Å of both atoms' shortest: P–N 3.2 per nm² at 1.61–1.66 Å, P–In 3.2 per nm² at 2.46–2.47 Å, Mo–In 3.2 per nm² at 2.71–3.00 Å", "structure": {"cell_A": [[0.0, 5.762, 0.0], [-10.736, 0.0, 0.0], [0.0, 0.0, 50.4]], "symbols": "Al Al N N In In N N Al Al N N In In N N Al Al N N In In N N Al Al N N In In N N Al Al N N In In N N Al Al N N In In N N Al Al N N In In N N Al Al N N In In N N Al Al N N In In N N Al Al N N In In N N Al Al N N In In N N Al Al N N In In N N P Mo P P Mo P P Mo P P Mo P P Mo P P Mo P P Mo P P Mo P P Mo P P Mo P P Mo P P Mo P P Mo P P Mo P P Mo P P Mo P P Mo P P Mo P P Mo P P Mo P P Mo P P Mo P P Mo P P Mo P", "substrate_atoms": 96, "positions_from_the_learned_potential_A": [[-2.61, 3.59, 7.71], [-5.29, 2.18, 7.71], [-0.86, 3.67, 7.39], [-3.54, 2.1, 7.39], [-5.39, 4.79, 8.98], [-2.71, 0.98, 8.98], [-3.22, 4.67, 9.1], [-0.54, 1.09, 9.1], [-2.67, 3.79, 10.74], [-5.35, 1.97, 10.74], [-0.78, 3.68, 10.69], [-3.47, 2.08, 10.69], [-5.36, 4.75, 12.35], [-2.68, 1.01, 12.35], [-3.18, 4.67, 12.35], [-0.5, 1.09, 12.35], [-2.67, 3.81, 13.99], [-5.36, 1.96, 13.99], [-0.8, 3.65, 13.99], [-3.48, 2.11, 13.99], [-5.36, 4.75, 15.64], [-2.68, 1.01, 15.64], [-3.18, 4.67, 15.64], [-0.5, 1.09, 15.64], [-2.67, 3.81, 17.28], [-5.36, 1.96, 17.28], [-0.8, 3.65, 17.28], [-3.48, 2.11, 17.28], [-5.36, 4.75, 18.93], [-2.68, 1.01, 18.93], [-3.18, 4.67, 18.93], [-0.5, 1.09, 18.93], [-2.67, 3.81, 20.57], [-5.36, 1.96, 20.57], [-0.8, 3.65, 20.57], [-3.48, 2.11, 20.57], [-5.31, 4.77, 22.14], [-2.67, 1.06, 22.29], [-3.13, 4.71, 22.26], [-0.51, 1.07, 22.24], [-2.64, 3.87, 23.94], [-5.4, 1.97, 23.66], [-0.79, 3.58, 24.02], [-3.54, 2.24, 23.86], [-5.57, 4.75, 25.3], [-3.69, 1.72, 25.9], [-3.31, 4.7, 25.59], [-0.38, 0.81, 25.5], [-7.98, 3.59, 7.71], [-10.66, 2.18, 7.71], [-6.23, 3.67, 7.39], [-8.91, 2.1, 7.39], [-0.03, 4.79, 8.98], [-8.08, 0.98, 8.98], [-8.59, 4.67, 9.1], [-5.9, 1.09, 9.1], [-8.04, 3.79, 10.74], [-10.72, 1.97, 10.74], [-6.15, 3.68, 10.69], [-8.83, 2.08, 10.69], [-10.73, 4.75, 12.35], [-8.05, 1.01, 12.35], [-8.55, 4.67, 12.35], [-5.87, 1.09, 12.35], [-8.04, 3.81, 13.99], [-10.73, 1.96, 13.99], [-6.16, 3.65, 13.99], [-8.85, 2.11, 13.99], [-10.73, 4.75, 15.64], [-8.05, 1.01, 15.64], [-8.55, 4.67, 15.64], [-5.87, 1.09, 15.64], [-8.04, 3.81, 17.28], [-10.73, 1.96, 17.28], [-6.16, 3.65, 17.28], [-8.85, 2.11, 17.28], [-10.73, 4.75, 18.93], [-8.05, 1.01, 18.93], [-8.55, 4.67, 18.93], [-5.87, 1.09, 18.93], [-8.04, 3.81, 20.57], [-10.73, 1.96, 20.57], [-6.16, 3.65, 20.57], [-8.85, 2.11, 20.57], [-0.06, 4.71, 22.29], [-8.1, 0.98, 22.18], [-8.62, 4.67, 22.15], [-5.91, 1.06, 22.12], [-8.08, 3.82, 23.76], [-10.73, 1.86, 23.9], [-6.21, 3.63, 23.68], [-8.87, 2.12, 23.82], [-10.52, 4.38, 25.75], [-7.98, 1.02, 25.4], [-8.45, 4.75, 25.33], [-5.79, 1.07, 25.26], [-9.98, 4.49, 43.01], [-1.3, 5.02, 41.64], [-9.02, 3.1, 41.59], [-10.39, 5.26, 39.88], [-10.7, 2.87, 39.66], [-8.6, 2.28, 38.45], [-0.53, 3.69, 37.35], [-10.7, 5.75, 36.15], [-10.38, 2.38, 35.89], [-9.04, 0.22, 34.3], [-9.36, 3.59, 34.04], [-9.93, 1.53, 32.84], [-9.96, 4.44, 31.74], [-1.31, 5.05, 30.47], [-9.04, 3.1, 30.33], [-10.39, 5.32, 28.56], [-8.02, 4.32, 28.58], [-8.62, 2.32, 27.39], [-7.3, 0.17, 43.01], [-9.35, 0.7, 41.64], [-6.34, 4.54, 41.59], [-7.7, 0.94, 39.88], [-8.02, 4.31, 39.66], [-5.92, 3.72, 38.45], [-8.59, 5.13, 37.35], [-8.02, 1.43, 36.15], [-7.69, 3.82, 35.89], [-6.35, 1.66, 34.3], [-6.68, 5.03, 34.04], [-7.24, 2.97, 32.84], [-7.26, 0.11, 31.77], [-9.38, 0.72, 30.53], [-6.35, 4.53, 30.34], [-7.66, 0.91, 28.74], [-5.31, 5.69, 28.57], [-6.03, 3.66, 27.44], [-4.61, 1.61, 43.01], [-6.67, 2.14, 41.64], [-3.66, 0.22, 41.59], [-5.02, 2.38, 39.88], [-5.33, 5.75, 39.66], [-3.23, 5.16, 38.45], [-5.9, 0.81, 37.35], [-5.33, 2.87, 36.15], [-5.01, 5.26, 35.89], [-3.67, 3.1, 34.3], [-3.99, 0.71, 34.04], [-4.56, 4.41, 32.84], [-4.54, 1.53, 31.74], [-6.66, 2.15, 30.58], [-3.66, 0.19, 30.29], [-4.95, 2.3, 28.7], [-2.66, 1.39, 28.43], [-3.27, 5.08, 27.2], [-1.93, 3.05, 43.01], [-3.98, 3.58, 41.64], [-0.97, 1.66, 41.59], [-2.33, 3.82, 39.88], [-2.65, 1.43, 39.66], [-0.55, 0.84, 38.45], [-3.22, 2.25, 37.35], [-2.65, 4.31, 36.15], [-2.32, 0.94, 35.89], [-0.98, 4.54, 34.3], [-1.31, 2.15, 34.04], [-1.88, 0.09, 32.84], [-1.87, 2.99, 31.71], [-3.96, 3.57, 30.54], [-0.98, 1.66, 30.27], [-2.29, 3.75, 28.58], [-10.7, 2.95, 28.48], [-0.6, 1.12, 27.06]], "relaxed_positions_A": [[-2.61, 3.59, 7.71], [-5.29, 2.18, 7.71], [-0.86, 3.67, 7.39], [-3.54, 2.1, 7.39], [-5.39, 4.79, 8.98], [-2.71, 0.98, 8.98], [-3.22, 4.67, 9.1], [-0.54, 1.09, 9.1], [-2.67, 3.79, 10.74], [-5.35, 1.97, 10.74], [-0.78, 3.68, 10.69], [-3.47, 2.08, 10.69], [-5.36, 4.75, 12.35], [-2.68, 1.01, 12.35], [-3.18, 4.67, 12.35], [-0.5, 1.09, 12.35], [-2.67, 3.81, 13.99], [-5.36, 1.96, 13.99], [-0.8, 3.65, 13.99], [-3.48, 2.11, 13.99], [-5.36, 4.75, 15.64], [-2.68, 1.01, 15.64], [-3.18, 4.67, 15.64], [-0.5, 1.09, 15.64], [-2.67, 3.81, 17.28], [-5.36, 1.96, 17.28], [-0.8, 3.65, 17.28], [-3.48, 2.11, 17.28], [-5.36, 4.75, 18.93], [-2.68, 1.01, 18.93], [-3.18, 4.67, 18.93], [-0.5, 1.09, 18.93], [-2.67, 3.81, 20.57], [-5.36, 1.96, 20.57], [-0.8, 3.65, 20.57], [-3.48, 2.11, 20.57], [-5.32, 4.76, 22.15], [-2.66, 1.06, 22.29], [-3.14, 4.71, 22.25], [-0.5, 1.06, 22.24], [-2.63, 3.86, 23.92], [-5.4, 1.96, 23.68], [-0.79, 3.58, 24.0], [-3.54, 2.23, 23.85], [-5.54, 4.78, 25.3], [-3.66, 1.91, 25.93], [-3.32, 4.57, 25.62], [-0.4, 0.81, 25.51], [-7.98, 3.59, 7.71], [-10.66, 2.18, 7.71], [-6.23, 3.67, 7.39], [-8.91, 2.1, 7.39], [-0.03, 4.79, 8.98], [-8.08, 0.98, 8.98], [-8.59, 4.67, 9.1], [-5.9, 1.09, 9.1], [-8.04, 3.79, 10.74], [-10.72, 1.97, 10.74], [-6.15, 3.68, 10.69], [-8.83, 2.08, 10.69], [-10.73, 4.75, 12.35], [-8.05, 1.01, 12.35], [-8.55, 4.67, 12.35], [-5.87, 1.09, 12.35], [-8.04, 3.81, 13.99], [-10.73, 1.96, 13.99], [-6.16, 3.65, 13.99], [-8.85, 2.11, 13.99], [-10.73, 4.75, 15.64], [-8.05, 1.01, 15.64], [-8.55, 4.67, 15.64], [-5.87, 1.09, 15.64], [-8.04, 3.81, 17.28], [-10.73, 1.96, 17.28], [-6.16, 3.65, 17.28], [-8.85, 2.11, 17.28], [-10.73, 4.75, 18.93], [-8.05, 1.01, 18.93], [-8.55, 4.67, 18.93], [-5.87, 1.09, 18.93], [-8.04, 3.81, 20.57], [-10.73, 1.96, 20.57], [-6.16, 3.65, 20.57], [-8.85, 2.11, 20.57], [-0.03, 4.7, 22.29], [-8.1, 0.99, 22.2], [-8.6, 4.67, 22.17], [-5.91, 1.06, 22.12], [-8.08, 3.82, 23.8], [-10.74, 1.86, 23.9], [-6.21, 3.63, 23.7], [-8.88, 2.12, 23.83], [-10.56, 4.36, 25.78], [-7.98, 1.02, 25.41], [-8.45, 4.74, 25.39], [-5.78, 1.09, 25.3], [-10.0, 4.54, 43.01], [-1.31, 5.07, 41.64], [-9.04, 3.15, 41.59], [-10.4, 5.31, 39.88], [-10.72, 2.92, 39.66], [-8.62, 2.33, 38.45], [-0.55, 3.74, 37.35], [-10.72, 5.8, 36.15], [-10.39, 2.43, 35.89], [-9.05, 0.27, 34.3], [-9.38, 3.64, 34.04], [-9.94, 1.58, 32.84], [-9.97, 4.49, 31.74], [-1.33, 5.09, 30.47], [-9.06, 3.17, 30.3], [-10.48, 5.4, 28.55], [-8.02, 4.35, 28.51], [-8.65, 2.31, 27.4], [-7.31, 0.22, 43.01], [-9.37, 0.75, 41.64], [-6.36, 4.59, 41.59], [-7.72, 0.99, 39.88], [-8.03, 4.36, 39.66], [-5.93, 3.77, 38.45], [-8.6, 5.18, 37.35], [-8.03, 1.48, 36.15], [-7.71, 3.87, 35.89], [-6.37, 1.71, 34.3], [-6.69, 5.08, 34.04], [-7.26, 3.02, 32.84], [-7.27, 0.15, 31.76], [-9.39, 0.77, 30.52], [-6.37, 4.58, 30.31], [-7.69, 0.95, 28.78], [-5.33, 5.74, 28.51], [-6.03, 3.66, 27.45], [-4.63, 1.66, 43.01], [-6.68, 2.19, 41.64], [-3.67, 0.27, 41.59], [-5.03, 2.43, 39.88], [-5.35, 5.8, 39.66], [-3.25, 5.21, 38.45], [-5.92, 0.86, 37.35], [-5.35, 2.92, 36.15], [-5.02, 5.31, 35.89], [-3.68, 3.15, 34.3], [-4.01, 0.76, 34.04], [-4.58, 4.46, 32.84], [-4.56, 1.58, 31.75], [-6.68, 2.2, 30.57], [-3.69, 0.23, 30.28], [-4.94, 2.35, 28.74], [-2.67, 1.42, 28.41], [-3.25, 5.11, 27.19], [-1.95, 3.1, 43.01], [-4.0, 3.63, 41.64], [-0.99, 1.71, 41.59], [-2.35, 3.87, 39.88], [-2.66, 1.48, 39.66], [-0.56, 0.89, 38.45], [-3.23, 2.3, 37.35], [-2.67, 4.36, 36.15], [-2.34, 0.99, 35.89], [-1.0, 4.59, 34.3], [-1.33, 2.2, 34.04], [-1.89, 0.14, 32.84], [-1.89, 3.03, 31.72], [-3.99, 3.62, 30.53], [-1.0, 1.72, 30.23], [-2.32, 3.81, 28.62], [-10.71, 3.02, 28.46], [-0.61, 1.16, 27.06]], "largest_force_eV_per_A": 0.044}, "notes_on_the_results": {"warnings": ["The joined cell has rearranged, moving an atom of In in AlInN₂ by 1.4 Å, and another search could end elsewhere."]}, "run_times": ["structure search with the learned potential PET-MAD and D3 (168 atoms): 257 s on 16 vCPUs (Intel Xeon).", "r²SCAN+rVV10 potentials and edges of a bulk crystal in our DFT code (8 atoms): 5 s on 16 vCPUs (AMD EPYC).", "HSE06 band edges of a bulk crystal in our DFT code (8 atoms): 9 s on 16 vCPUs (AMD EPYC).", "r²SCAN+rVV10 relaxation of a slab in our DFT code, 5 runs (72 to 168 atoms): 55 to 860 s each on 16 vCPUs (AMD EPYC, Intel Xeon).", "r²SCAN+rVV10 single point of a slab in our DFT code, 2 runs (168 atoms): 209 to 237 s each on 60 vCPUs (AMD EPYC, Intel Xeon).", "r²SCAN+rVV10 single point of a slab in our DFT code, 3 runs (72 to 96 atoms): 65 to 241 s each on 16 vCPUs (AMD EPYC, Intel Xeon)."]}